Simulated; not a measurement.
{"formula": "Ba3ScRhO6", "space_group": "R-3c", "property": "lattice thermal conductivity", "of": {"temperature_K": 600}, "method": {"name": "the phonons' Boltzmann equation with three-phonon, four-phonon and isotope scattering, and wave-like tunnelling between branches, on forces from r²SCAN", "program": "The DFT code, phono3py 4.13 and FourPhonon 1.3, with our own scripts for the force constants", "known_error": "In our test of r²SCAN near 300 K on 44 crystals that are bonded in three dimensions, it lay typically 13% above single crystals' measured values and 50% above polycrystals', and one in ten was off by a factor of 2."}, "notes": ["The crystal is taken as perfectly ordered, and any mixing of its elements on one kind of site, as in a solid solution, would usually lower the conductivity, and greatly if their masses differ widely.", "The conductivity is a mean over directions, for the perfect lattice as it is at 0 K, whether or not that survives to this temperature.", "The force constants were fitted to the forces in 64 randomly displaced supercells, with Born charges found by perturbation theory with r²SCAN.", "The strongest bonds set the cubic forces' share, which says little of a loosely held atom.", "The carriers' medians are weighted by the heat that each mode carries, and that of the free path needn't be the product of the other two. These medians follow whichever modes still carry the heat, so more scattering can raise them.", "The carriers' speed along a direction is only its part that way, and the figures that name no direction are of the mean.", "Branches are counted from the lowest at each wavevector.", "The phonons' mesh has 375 wavevectors, and a listed mode's share of the heat is that of all its equivalent wavevectors together. The modes nearest Γ also stand for the longer waves that the mesh misses, so their shares, and those of the lowest frequencies, depend on the mesh.", "Tunnelling between branches is in the conductivity, and is left out of the shares of the heat and of the medians.", "Wavevectors q are in the reciprocal axes of the conventional cell.", "The remaining notes are on the crystal's structure and ground state.", "In our tests on compounds of Rh, Ir, Pd, Pt or Au with oxygen or a halogen, the gap in r²SCAN was typically 30 to 50% narrower than HSE06's, which may itself be too wide."], "values": {"conductivity_W_per_m_K": 3.1, "conductivity_by_axis_W_per_m_K": {"a": 2.3, "b": 2.3, "c": 4.7}, "isotopically_pure_conductivity_W_per_m_K": 3.1, "conductivity_in_100_nm_grains_W_per_m_K": 2.6, "conductivity_by_axis_within_one_100_nm_grain_W_per_m_K": {"a": 1.8, "b": 1.8, "c": 4.1}, "frequency_below_which_heat_is_carried_in_100_nm_grains_cm-1": {"50%": 76, "90%": 278}, "percent_of_heat_by_the_lowest_three_branches_in_100_nm_grains": 52, "lattice_thermal_diffusivity_mm2_per_s": 1.2, "isochoric_heat_capacity_MJ_per_m3_K": 2.57, "heat_carriers": {"median_free_path_nm": 13, "median_speed_km_per_s": 2.7, "median_lifetime_ps": 4.8, "percent_of_heat_capacity_that_carries_half_the_heat": 1.3}, "heat_carriers_along_the_best_direction": {"median_speed_km_per_s": 2.3, "median_lifetime_ps": 2.8, "percent_of_heat_capacity_that_carries_half_the_heat": 2.0}, "heat_carriers_along_the_worst_direction": {"median_speed_km_per_s": 2.0, "median_lifetime_ps": 6.9, "percent_of_heat_capacity_that_carries_half_the_heat": 0.36}, "frequency_below_which_heat_is_carried_cm-1": {"50%": 64, "90%": 270}, "percent_of_heat_by_frequency_cm-1": {"0 to 50": 39, "50 to 100": 28, "100 to 150": 12, "150 to 200": 6, "200 to 250": 4, "250 to 300": 5, "300 to 350": 2, "over 350": 4}, "percent_of_heat_by_branch": {"1": 18, "2": 22, "3": 20, "4": 2, "5": 1, "6": 0, "7 to 66": 36}, "modes_that_carry_the_most_heat": [{"branch": 3, "at": "q = (1/5, 0, 0)", "equivalent_wavevectors": 6, "frequency_cm-1": 41, "speed_km_per_s": 5.3, "lifetime_ps": 15, "percent_of_heat": 6.1}, {"branch": 2, "at": "q = (1/5, 0, 0)", "equivalent_wavevectors": 6, "frequency_cm-1": 21, "speed_km_per_s": 2.9, "lifetime_ps": 27, "percent_of_heat": 3.2}, {"branch": 3, "at": "q = (0, 0, 1/5)", "equivalent_wavevectors": 2, "frequency_cm-1": 35, "speed_km_per_s": 5.7, "lifetime_ps": 23, "percent_of_heat": 2.9}, {"branch": 2, "at": "q = (1/5, 0, 1/5)", "equivalent_wavevectors": 6, "frequency_cm-1": 32, "speed_km_per_s": 3.2, "lifetime_ps": 22, "percent_of_heat": 2.6}, {"branch": 2, "at": "q = (0, 1/5, 1/5)", "equivalent_wavevectors": 6, "frequency_cm-1": 32, "speed_km_per_s": 3.2, "lifetime_ps": 20, "percent_of_heat": 2.4}, {"branch": 1, "at": "q = (1/5, 0, 0)", "equivalent_wavevectors": 6, "frequency_cm-1": 20, "speed_km_per_s": 2.7, "lifetime_ps": 23, "percent_of_heat": 2.3}, {"branch": 3, "at": "q = (0, 1/5, 1/5)", "equivalent_wavevectors": 6, "frequency_cm-1": 49, "speed_km_per_s": 4.8, "lifetime_ps": 8.7, "percent_of_heat": 2.3}, {"branch": 3, "at": "q = (1/5, 0, 1/5)", "equivalent_wavevectors": 6, "frequency_cm-1": 50, "speed_km_per_s": 4.9, "lifetime_ps": 8.2, "percent_of_heat": 2.2}], "heat_capacity_weighted_anharmonic_linewidth_percent_of_frequency": 3.4, "cubic_forces_at_classical_thermal_displacements_percent_of_harmonic": 21, "four_phonon_percent_of_heat_carrying_phonons_scattering": 8, "tunnelling_percent_of_conductivity": 15}, "structure": {"cell": {"a": 10.203, "c": 11.256}, "sites": [["Ba", "18e", 0.3681, 0, 0.25], ["Sc", "6a", 0, 0, 0.25], ["Rh", "6b", 0, 0, 0], ["O", "36f", 0.0186, 0.1636, 0.3798]], "relaxed_in": "r²SCAN", "starting_structure": "a guess, made by putting other elements into another crystal's structure, and relaxing or resizing it with learned potentials"}, "ground_state": {"method": "r²SCAN", "program": "dft", "energy_above_hull_meV_per_atom": 0, "magnetic_order": "none"}, "notes_on_the_results": {"notes": ["The conductivity would be 8% higher without four-phonon scattering, and unchanged in the relaxation-time approximation.", "Our own correction for the longest sound waves, which phono3py's mesh samples poorly, gives 10% of the conductivity.", "The grains' walls are taken to scatter every phonon. The conductivity in grains includes 0.47 W/(m K) of tunnelling, which was calculated again with the walls' scattering added to the modes' widths. The values by axis within one grain include tunnelling.", "Tunnelling isn't calculated again for the mean values without four-phonon scattering and with one isotope of each element, but is held at 0.46 W/(m K).", "By the fitted force constants, the lowest optical mode at Γ is 85 cm⁻¹, moving the atoms mostly along c, with 99% of its kinetic energy on Ba; and the lowest mode of the waves that double the cell, at q = (1/2, 0, 1/2), is 62 cm⁻¹, moving the atoms mostly perpendicular to c, with 75% of its kinetic energy on Ba and 10% on O. A mode can be low because its atoms are heavy, so these shares needn't show which atom is held most loosely.", "A separate calculation of its harmonic spectrum, by frozen waves, found no imaginary mode at its own wavevectors."]}, "run_times": {"this_property": ["Drawing of randomly displaced supercells: 3 s on 4 vCPUs (AMD EPYC).", "r²SCAN single point, 68 runs: from 6 s (66 atoms, 4 k-points) to 35 s (110 atoms, 2×2×2 k-mesh) on 16 vCPUs (AMD EPYC), summing to 18 min.", "r²SCAN DFPT permittivity and Born charges with their ground state (22 atoms, 54 k-points, further k-points of its own for the field's response): 23 s on 16 vCPUs (AMD EPYC).", "phono3py and FourPhonon, phonon Boltzmann transport with three-phonon scattering and randomly sampled four-phonon processes, after a fit of force constants to given forces (22 atoms, 375 three-phonon q-points): 5.8 min on 16 vCPUs (AMD EPYC).", "Together these used 6.3 vCPU-hours."]}}